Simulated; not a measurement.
{"formula": "Ra2SrOsO6", "space_group": "I4/m", "property": "altermagnetism and spin splitting", "method": {"name": "r²SCAN", "program": "our DFT code", "known_error": "Its classing of a given order agreed with a second analysis for all 137 antiferromagnets in our tests, so it is as sure as the calculated order and structure."}, "notes": ["These values belong to the calculated collinear order, which may well not be the real one, and another order would have others.", "In the calculated order, spins are opposed in half of the Os–Os pairs at 6.12 Å and in all at 8.65 Å. The real crystal's pattern can be another.", "The values leave out spin–orbit coupling.", "The remaining notes are on the crystal's structure and ground state.", "Nearly all the compounds of Ra from which the hull is built are copies of like elements' compounds, so a missing competing phase is likelier than usual.", "Without a U, r²SCAN can turn an insulating oxide or halide with moments into a metal.", "The magnetic orders were compared without spin–orbit coupling, which is strong on Os, and can change which is lowest.", "r²SCAN can give a metal moments that are too large, or that the real one lacks, and can choose the wrong order."], "caution": "The crystal's structure or ground state is in some doubt; see the notes after the results.", "values": {"is_altermagnet": false, "largest_spin_moment_within_a_sphere_μB": 0.87}, "structure": {"cell": {"a": 6.116, "c": 8.649}, "sites": [["Ra", "4d", 0, 0.5, 0.25], ["Sr", "2a", 0, 0, 0], ["Os", "2b", 0, 0, 0.5], ["O", "4e", 0, 0, 0.2778], ["O", "8h", 0.2754, 0.2801, 0]], "relaxed_in": "r²SCAN", "starting_structure": "a guess, made by putting other elements into another crystal's structure, with its cell estimated from like compounds, by learned potentials and a fit to DFT's volumes"}, "ground_state": {"method": "r²SCAN", "program": "our DFT code", "energy_above_hull_meV_per_atom": 0, "magnetic_order": "antiferromagnetic"}, "repeats": [{"of": "an analysis of altermagnetism", "report": ["VASP calculated it again in r²SCAN, from its magnetic order and with no atom moved. The largest moment in an atom's sphere is 0.88 μB, where it was 0.87.", "Spin symmetry: it isn't an altermagnet, since a translation takes one spin's atoms to the other's, which makes the two spins' bands the same at every k-point. None of the orders that the ground state searched is one.", "VASP made no search of its own for magnetic orders."], "run_times": {"this_calculation": ["VASP, r²SCAN single point (20 atoms, 18 k-points, spin-polarised, light settings): 17 min on 4 vCPUs (AMD EPYC).", "VASP, r²SCAN single point (20 atoms, 168 k-points, spin-polarised): 19 min on 32 vCPUs (Intel Xeon).", "Together these used 11 vCPU-hours."]}}], "notes_on_the_results": {"notes": ["It isn't an altermagnet, since a translation takes one spin's atoms to the other's, which makes the two spins' bands the same at every k-point. None of the orders that were searched is one.", "The remaining notes are on the crystal's structure and ground state.", "The crystal's structure is within 0.1 Å of space group Fm-3m.", "In its magnetic order, a distortion strains the crystal by up to 0.2% and shifts atoms by up to 0.02 Å, which is averaged out in the structure that is given.", "Spin–orbit coupling takes the ground state's density of states at the Fermi level from 0.55 to 0.41 per eV per atom."]}}